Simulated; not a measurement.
{"subject": "Diffusion of Ge along the Σ9 (221)[1-10] symmetric tilt boundary of Cu (fcc)", "series": ["Solutes and the host's own atoms diffusing along the Σ9 (221)[1-10] symmetric tilt boundary of Cu (fcc), in which the moving element changes", "Diffusion of Ge along grain boundaries of Cu (fcc), in which the boundary changes", "Diffusion of Ge along the Σ9 (221)[1-10] symmetric tilt boundary of metals, in which the host changes"], "method": "Plane-wave PAW r²SCAN, at a cutoff of 450 eV, with no spin–orbit coupling, zero-point energy, tunnelling or entropy. The periodic cell has 160 sites and one defect, 9.1 Å from its images. Its size is fixed, as are the atoms at its second boundary, 12.2 Å away. The perfect crystal's cell has 108 sites, and meshes that are about as dense. A learned potential proposed the defect's forms and the hops between them, some of several atoms at once, within about 4.5 Å of the boundary. An optimiser of ours then relaxed on r²SCAN's forces the forms that might be lowest, and the forms and saddles of the lowest routes, aiming at 0.03 eV/Å, on 5 k-points and with a Gaussian smearing of 0.25 eV. Those runs had no spin. It passed by those of the host's hops that the potential, corrected by the case's DFT results, put about 0.3 eV or more under their route's top. Each relaxed hop was traced from end to end, in steps that move no atom by more than about 1 Å, so a short one may have no points but its ends and its top. No frequencies were calculated. Each energy is a single point on 31 k-points, with a search for lower electronic states, extrapolated from a smearing of 0.15 eV. There the program solves a few k-points and interpolates to the rest, and the search's trials take a coarser mesh. The other methods are such single points on r²SCAN's deciding structures, on 31 k-points, scaled to their own volume of Cu: PBEsol (360 eV, lengths × 0.9964) and RPBE (360 eV, lengths × 1.0269). Lengths, charges and moments are r²SCAN's. A route is a chain of hops that carries Ge on without end, at least partly along the named direction, and its migration barrier is its highest point over that defect's lowest form. A guest and its vacancy or extra atom travel together, within about half the cell's width, so routes on which they part are left out. Each activation energy counts from the lowest state in its own cell, so where the boundary binds the mover it can have a higher one than the crystal and still carry more. An activation energy adds the cost of forming that defect from the lowest state of Ge in the same cell, with the host's atoms taken from or given to the perfect crystal.", "known_errors": "In random cases without a gap, a second search, twice as hard and on another potential, changed the easiest direction's value by 0.03 eV on average (2% of the mean value), and by over 0.1 eV in 4 of 32, and the other direction's by 0.02 eV on average (1% of the mean value), and by over 0.1 eV in 3 of 32. In tests, mostly of metals' grain boundaries, a new search in a cell of about twice the area changed the easiest direction's value by 0.15 eV on average (8% of the mean value), and by over 0.1 eV in 7 of 12, and the other direction's by 0.13 eV on average (6% of the mean value), and by over 0.1 eV in 3 of 11. One ordered boundary or interface at 0 K isn't a real one, which is more disordered and has many routes.", "lab_check": "This sort missed its lab check, of activation energies in metals. Differences between guests in one metal were off by 0.41 eV, or 148% of their measured size. Differences between metals' self-diffusion were off by 0.50 eV, or 54% of their measured size. Most guests' measurements are of the triple product, which includes segregation, and were compared with the route's top over the guest in the perfect crystal. The median of three of our higher-energy boundaries stood for a polycrystal. Each was taken in its easiest direction, though a real polycrystal needs the harder ones too.", "clean_boundary": {"method": "r²SCAN", "crystal": "fcc", "sigma": 9, "disorientation_deg": 38.94, "energy_J_m2": 0.876, "excess_volume_A": 0.25, "work_of_separation_J_m2": 2.66, "roomiest_hole_radius_A": 1.96, "roomiest_hole_radius_in_the_bulk_A": 1.79, "repeat_in_coincidence_cells": 1, "found_by": "A search of 1,177 trials on interatomic potentials, ranked by the learned PET-MAD, varied the grains' slide, the boundary's number of atoms and its repeat, at the crystal's composition. r²SCAN relaxed the lowest candidates, and this is the lowest of those that ended soundly, or the simplest that ties with it."}, "doubts": ["Some of these results are doubtful; see the notes after them."], "in_the_perfect_crystal": [{"defect": "Ge on a site", "searched": {"PET-MAD": {"starts": 5, "forms": 1}, "r²SCAN": {"forms": 1}}, "forms": [{"form": "A", "Ge": {"neighbours_A": {"Cu": [2.55, 2.55, 2.55, 2.55, 2.55, 2.55, 2.55, 2.55, 2.55, 2.55, 2.55, 2.55]}, "next_atom_beyond_those_A": 3.59, "Voronoi_volume_A3": 11.8, "from_the_nearest_Cu_site_A": 0.0, "Bader_charge_e": -0.04}, "over_the_lowest_form_eV": {"r²SCAN": 0.0}}], "lowest_form_over_the_lowest_state_of_Ge_here_eV": {"r²SCAN": 0.0, "PBEsol": 0.0, "RPBE": 0.0}}, {"defect": "Ge in place of Cu, with one Cu vacancy", "searched": {"PET-MAD": {"starts": 20, "forms": 6, "paths": 10}, "r²SCAN": {"forms": 1, "paths": 2, "further_tops_looked_at": 2}}, "forms": [{"form": "A", "Ge": {"neighbours_A": {"Cu": [2.5, 2.5, 2.5, 2.5, 2.54, 2.55, 2.58, 2.58, 2.58, 2.58, 2.6]}, "next_atom_beyond_those_A": 3.52, "Voronoi_volume_A3": 12.6, "from_the_nearest_Cu_site_A": 0.07, "Bader_charge_e": -0.03}, "emptiest_Cu_site_before_it_was_emptied": {"neighbours_A": {"Cu": [2.53, 2.53, 2.53, 2.53, 2.53, 2.53, 2.53, 2.53, 2.53, 2.53, 2.53, 2.53]}, "next_atom_beyond_those_A": 3.58, "Voronoi_volume_A3": 11.4}, "nearest_atom_to_that_site_now_A": 2.46, "Ge_to_that_A": 2.46, "over_the_lowest_form_eV": {"r²SCAN": 0.0}}], "lowest_form_over_the_lowest_state_of_Ge_here_eV": {"r²SCAN": 0.95, "PBEsol": 1.05, "RPBE": 0.84}, "main_hops": [{"hop": 1, "between_forms": ["A", "A"], "atoms_that_move_A": [["Ge", 2.38]], "Ge_at_the_top": {"neighbours_A": {"Cu": [2.33, 2.33, 2.33, 2.33, 2.75, 2.76, 2.76, 2.76]}, "next_atom_beyond_those_A": 3.33, "Voronoi_volume_A3": 14.6, "Bader_charge_e": 0.11}, "top_over_its_two_ends_eV": {"r²SCAN": [0.59, 0.59]}, "top_over_the_lowest_form_eV": {"r²SCAN": 0.59}}, {"hop": 2, "between_forms": ["A", "A"], "atoms_that_move_A": [["Cu", 2.5]], "Cu_at_the_top": {"neighbours_A": {"Cu": [2.32, 2.34, 2.35, 2.71, 2.71, 2.76, 2.76], "Ge": [2.34]}, "next_atom_beyond_those_A": 3.29, "Voronoi_volume_A3": 14.5, "Bader_charge_e": 0.08}, "top_over_its_two_ends_eV": {"r²SCAN": [0.8, 0.8]}, "top_over_the_lowest_form_eV": {"r²SCAN": 0.8}}], "lowest_route_in_any_direction": {"hops_in_a_repeat": 4, "repeat_A": 2.53, "highest_hop": 2, "migration_barrier_eV": {"r²SCAN": 0.8, "PBEsol": 0.82, "RPBE": 0.68}}}, {"defect": "Ge as an interstitial, or on a site beside an interstitial Cu atom", "not_calculated": "The learned potential put this defect's forms, and any routes that it found, over 1 eV above another's."}], "at_the_boundary": [{"defect": "Ge on a site", "searched": {"PET-MAD": {"starts": 23, "forms": 7}, "r²SCAN": {"forms": 2}}, "forms": [{"form": "A", "Ge": {"height_A": 0.53, "neighbours_A": {"Cu": [2.38, 2.46, 2.47, 2.48, 2.5, 2.5, 2.51, 2.51, 2.56, 2.57]}, "next_atom_beyond_those_A": 3.48, "Voronoi_volume_A3": 12.0, "from_the_nearest_Cu_site_A": 0.04, "Bader_charge_e": -0.06}, "over_the_lowest_form_eV": {"r²SCAN": 0.0}}, {"form": "B", "Ge": {"height_A": 1.54, "neighbours_A": {"Cu": [2.48, 2.5, 2.51, 2.51, 2.55, 2.55, 2.6, 2.6, 2.6, 2.6, 2.61]}, "next_atom_beyond_those_A": 3.1, "Voronoi_volume_A3": 12.5, "from_the_nearest_Cu_site_A": 0.03, "Bader_charge_e": -0.04}, "over_the_lowest_form_eV": {"r²SCAN": 0.11}}], "lowest_form_over_the_lowest_state_of_Ge_here_eV": {"r²SCAN": 0.0, "PBEsol": 0.0, "RPBE": 0.0}}, {"defect": "Ge in place of Cu, with one Cu vacancy", "searched": {"PET-MAD": {"starts": 178, "forms": 147, "paths": 149}, "r²SCAN": {"forms": 12, "paths": 10, "further_tops_looked_at": 4}}, "forms": [{"form": "A", "Ge": {"height_A": 0.54, "neighbours_A": {"Cu": [2.35, 2.41, 2.44, 2.44, 2.45, 2.48, 2.5, 2.5, 2.58]}, "next_atom_beyond_those_A": 3.07, "Voronoi_volume_A3": 12.2, "from_the_nearest_Cu_site_A": 0.01, "Bader_charge_e": -0.07}, "emptiest_Cu_site_before_it_was_emptied": {"height_A": 0.54, "neighbours_A": {"Cu": [2.36, 2.45, 2.46, 2.46, 2.47, 2.47, 2.49, 2.49, 2.53, 2.53]}, "next_atom_beyond_those_A": 3.46, "Voronoi_volume_A3": 11.7}, "nearest_atom_to_that_site_now_A": 1.61, "Ge_to_that_A": 2.53, "host_atoms_well_off_their_sites": 1, "over_the_lowest_form_eV": {"r²SCAN": 0.0}}, {"form": "B", "Ge": {"height_A": 1.43, "neighbours_A": {"Cu": [2.43, 2.48, 2.5, 2.55, 2.58, 2.59, 2.6, 2.6, 2.65, 2.7, 2.86]}, "next_atom_beyond_those_A": 3.5, "Voronoi_volume_A3": 13.0, "from_the_nearest_Cu_site_A": 0.15, "Bader_charge_e": -0.08}, "emptiest_Cu_site_before_it_was_emptied": {"height_A": 0.54, "neighbours_A": {"Cu": [2.36, 2.45, 2.46, 2.46, 2.47, 2.47, 2.49, 2.49, 2.53, 2.53]}, "next_atom_beyond_those_A": 3.46, "Voronoi_volume_A3": 11.7}, "nearest_atom_to_that_site_now_A": 1.54, "Ge_to_that_A": 2.37, "host_atoms_well_off_their_sites": 1, "over_the_lowest_form_eV": {"r²SCAN": 0.04}}, {"form": "C", "Ge": {"height_A": 0.11, "neighbours_A": {"Cu": [2.56, 2.56, 2.6, 2.61, 2.68, 2.68, 2.74, 2.74, 2.75, 2.9, 2.93]}, "next_atom_beyond_those_A": 3.24, "Voronoi_volume_A3": 15.1, "from_the_nearest_Cu_site_A": 1.04, "Bader_charge_e": 0.03}, "emptiest_Cu_site_before_it_was_emptied": {"height_A": 0.54, "neighbours_A": {"Cu": [2.36, 2.45, 2.46, 2.46, 2.47, 2.47, 2.49, 2.49, 2.53, 2.53]}, "next_atom_beyond_those_A": 3.46, "Voronoi_volume_A3": 11.7}, "nearest_atom_to_that_site_now_A": 1.45, "Ge_to_that_A": 1.45, "over_the_lowest_form_eV": {"r²SCAN": 0.1}}, {"form": "D", "Ge": {"height_A": 1.01, "neighbours_A": {"Cu": [2.4, 2.46, 2.49, 2.55, 2.56, 2.57, 2.57, 2.58, 2.58, 2.59]}, "next_atom_beyond_those_A": 3.06, "Voronoi_volume_A3": 12.8, "from_the_nearest_Cu_site_A": 0.05, "Bader_charge_e": 0.02}, "emptiest_Cu_site_before_it_was_emptied": {"height_A": 1.05, "neighbours_A": {"Cu": [2.36, 2.46, 2.46, 2.5, 2.53, 2.53, 2.53, 2.53, 2.56, 2.56]}, "next_atom_beyond_those_A": 3.07, "Voronoi_volume_A3": 12.4}, "nearest_atom_to_that_site_now_A": 2.01, "Ge_to_that_A": 4.5, "over_the_lowest_form_eV": {"r²SCAN": 0.41}}], "lowest_form_over_the_lowest_state_of_Ge_here_eV": {"r²SCAN": 0.55, "PBEsol": 0.57, "RPBE": 0.45}, "main_hops": [{"hop": 1, "between_forms": ["A", "one that isn't listed"], "atoms_that_move_A": [["Cu", 2.24], ["Cu", 1.64], ["Cu", 0.91]], "Cu_at_the_top": {"height_A": 0.4, "neighbours_A": {"Cu": [2.37, 2.39, 2.41, 2.48, 2.6, 2.64, 2.7, 2.85]}, "next_atom_beyond_those_A": 3.05, "Voronoi_volume_A3": 14.0, "Bader_charge_e": 0.07}, "top_over_the_lowest_form_eV": {"r²SCAN": 0.39}}, {"hop": 2, "between_forms": ["A", "A"], "atoms_that_move_A": [["Ge", 2.54], ["Cu", 0.91], ["Cu", 0.91]], "Ge_at_the_top": {"height_A": 0.61, "neighbours_A": {"Cu": [2.28, 2.3, 2.33, 2.47, 2.47, 2.6, 2.61]}, "next_atom_beyond_those_A": 3.17, "Voronoi_volume_A3": 13.7, "Bader_charge_e": 0.01}, "top_over_its_two_ends_eV": {"r²SCAN": [0.45, 0.45]}, "top_over_the_lowest_form_eV": {"r²SCAN": 0.45}}, {"hop": 3, "between_forms": ["one that isn't listed", "D"], "atoms_that_move_A": [["Cu", 2.22], ["Cu", 0.98]], "Cu_at_the_top": {"height_A": 0.4, "neighbours_A": {"Cu": [2.33, 2.41, 2.43, 2.45, 2.52, 2.54, 2.76, 2.85, 2.87, 2.96]}, "next_atom_beyond_those_A": 3.13, "Voronoi_volume_A3": 13.6, "Bader_charge_e": 0.03}, "top_over_the_lowest_form_eV": {"r²SCAN": 0.52}}, {"hop": 4, "between_forms": ["C", "D"], "atoms_that_move_A": [["Cu", 2.28], ["Ge", 1.01]], "Ge_at_the_top": {"height_A": 0.34, "neighbours_A": {"Cu": [2.49, 2.54, 2.56, 2.58, 2.59, 2.61, 2.64, 2.66, 2.75, 2.82]}, "next_atom_beyond_those_A": 3.14, "Voronoi_volume_A3": 13.7, "Bader_charge_e": 0.02}, "top_over_its_two_ends_eV": {"r²SCAN": [0.44, 0.12]}, "top_over_the_lowest_form_eV": {"r²SCAN": 0.53}}], "lowest_route_along_[1-10]": {"hops_in_a_repeat": 5, "repeat_A": {"[1-10]": 2.53, "[11-4]": 0.0}, "highest_hop": 2, "migration_barrier_eV": {"r²SCAN": 0.45, "PBEsol": 0.45, "RPBE": 0.38}}, "lowest_route_along_[11-4]": {"hops_in_a_repeat": 18, "repeat_A": {"[1-10]": 2.53, "[11-4]": 7.59}, "highest_hop": 4, "migration_barrier_eV": {"r²SCAN": 0.53, "PBEsol": 0.49, "RPBE": 0.44}}}, {"defect": "Ge as an interstitial, or on a site beside an interstitial Cu atom", "searched": {"PET-MAD": {"starts": 146, "forms": 50, "paths": 1380}, "r²SCAN": {"forms": 11, "paths": 9, "further_tops_looked_at": 24}}, "forms": [{"form": "A", "Ge": {"height_A": 0.52, "neighbours_A": {"Cu": [2.39, 2.45, 2.48, 2.49, 2.49, 2.51, 2.52, 2.52, 2.58, 2.62]}, "next_atom_beyond_those_A": 3.45, "Voronoi_volume_A3": 12.2, "from_the_nearest_Cu_site_A": 0.07, "Bader_charge_e": -0.06}, "Cu_atom_farthest_off_a_site": {"height_A": 0.46, "neighbours_A": {"Cu": [2.23, 2.24, 2.3, 2.31, 2.32, 2.34, 2.4, 2.43]}, "next_atom_beyond_those_A": 2.92, "Voronoi_volume_A3": 10.6, "from_the_nearest_Cu_site_A": 1.84}, "Ge_to_that_A": 5.22, "host_atoms_well_off_their_sites": 1, "over_the_lowest_form_eV": {"r²SCAN": 0.0}}, {"form": "B", "Ge": {"height_A": 0.54, "neighbours_A": {"Cu": [2.39, 2.46, 2.48, 2.51, 2.51, 2.52, 2.53, 2.55, 2.59, 2.6]}, "next_atom_beyond_those_A": 3.47, "Voronoi_volume_A3": 12.4, "from_the_nearest_Cu_site_A": 0.05, "Bader_charge_e": -0.04}, "Cu_atom_farthest_off_a_site": {"height_A": 0.49, "neighbours_A": {"Cu": [2.22, 2.24, 2.3, 2.31, 2.32, 2.34, 2.41, 2.43]}, "next_atom_beyond_those_A": 2.87, "Voronoi_volume_A3": 10.6, "from_the_nearest_Cu_site_A": 1.84}, "Ge_to_that_A": 3.47, "host_atoms_well_off_their_sites": 1, "over_the_lowest_form_eV": {"r²SCAN": 0.03}}, {"form": "C", "Ge": {"height_A": 0.48, "neighbours_A": {"Cu": [2.23, 2.28, 2.31, 2.31, 2.35, 2.37, 2.38, 2.4]}, "next_atom_beyond_those_A": 3.06, "Voronoi_volume_A3": 10.8, "from_the_nearest_Cu_site_A": 1.85, "Bader_charge_e": 0.01}, "over_the_lowest_form_eV": {"r²SCAN": 0.1}}, {"form": "D", "Ge": {"height_A": 0.6, "neighbours_A": {"Cu": [2.31, 2.35, 2.38, 2.4, 2.52, 2.55, 2.57, 2.69, 2.77, 2.83]}, "next_atom_beyond_those_A": 2.94, "Voronoi_volume_A3": 12.4, "from_the_nearest_Cu_site_A": 0.26, "Bader_charge_e": 0.02}, "Cu_atom_farthest_off_a_site": {"height_A": 0.44, "neighbours_A": {"Cu": [2.24, 2.26, 2.3, 2.35, 2.37, 2.39, 2.4], "Ge": [2.31]}, "next_atom_beyond_those_A": 3.06, "Voronoi_volume_A3": 10.8, "from_the_nearest_Cu_site_A": 1.9}, "Ge_to_that_A": 2.31, "host_atoms_well_off_their_sites": 1, "over_the_lowest_form_eV": {"r²SCAN": 0.13}}, {"form": "E", "Ge": {"height_A": 0.9, "neighbours_A": {"Cu": [2.3, 2.32, 2.35, 2.35, 2.4, 2.44, 2.58, 2.6]}, "next_atom_beyond_those_A": 2.87, "Voronoi_volume_A3": 11.7, "from_the_nearest_Cu_site_A": 1.21, "Bader_charge_e": 0.01}, "Cu_atom_farthest_off_a_site": {"height_A": 0.06, "neighbours_A": {"Cu": [2.31, 2.37, 2.4, 2.4, 2.42, 2.47, 2.62, 2.67, 2.68, 2.69]}, "next_atom_beyond_those_A": 3.11, "Voronoi_volume_A3": 12.0, "from_the_nearest_Cu_site_A": 1.3}, "Ge_to_that_A": 3.71, "host_atoms_well_off_their_sites": 3, "over_the_lowest_form_eV": {"r²SCAN": 0.38}}], "lowest_form_over_the_lowest_state_of_Ge_here_eV": {"r²SCAN": 0.95, "PBEsol": 0.97, "RPBE": 0.84}, "main_hops": [{"hop": 1, "between_forms": ["E", "one that isn't listed"], "atoms_that_move_A": [["Cu", 1.18]], "Cu_at_the_top": {"height_A": 0.03, "neighbours_A": {"Cu": [2.29, 2.32, 2.34, 2.37, 2.43, 2.49, 2.55, 2.75]}, "next_atom_beyond_those_A": 2.97, "Voronoi_volume_A3": 12.3, "Bader_charge_e": 0.01}, "top_over_the_lowest_form_eV": {"r²SCAN": 0.42}}, {"hop": 2, "between_forms": ["E", "C"], "atoms_that_move_A": [["Cu", 1.32], ["Ge", 1.25], ["Cu", 1.14], ["Cu", 1.11]], "Ge_at_the_top": {"height_A": 0.75, "neighbours_A": {"Cu": [2.3, 2.3, 2.31, 2.32, 2.36, 2.41, 2.54, 2.56, 2.81]}, "next_atom_beyond_those_A": 3.15, "Voronoi_volume_A3": 11.5, "Bader_charge_e": 0.0}, "top_over_its_two_ends_eV": {"r²SCAN": [0.06, 0.33]}, "top_over_the_lowest_form_eV": {"r²SCAN": 0.44}}, {"hop": 3, "between_forms": ["one that isn't listed", "B"], "atoms_that_move_A": [["Cu", 2.3], ["Cu", 2.13]], "Cu_at_the_top": {"height_A": 0.45, "neighbours_A": {"Cu": [2.21, 2.24, 2.39, 2.43, 2.45, 2.49, 2.5, 2.73, 2.73, 2.87]}, "next_atom_beyond_those_A": 3.27, "Voronoi_volume_A3": 11.9, "Bader_charge_e": -0.02}, "top_over_the_lowest_form_eV": {"r²SCAN": 0.47}}, {"hop": 4, "between_forms": ["one that isn't listed", "C"], "atoms_that_move_A": [["Cu", 1.98], ["Ge", 1.9]], "Ge_at_the_top": {"height_A": 0.05, "neighbours_A": {"Cu": [2.29, 2.33, 2.33, 2.36, 2.45, 2.55, 2.58]}, "next_atom_beyond_those_A": 2.9, "Voronoi_volume_A3": 12.4, "Bader_charge_e": 0.03}, "top_over_the_lowest_form_eV": {"r²SCAN": 0.49}}, {"hop": 5, "between_forms": ["one that isn't listed", "D"], "atoms_that_move_A": [["Cu", 1.89], ["Cu", 1.24], ["Cu", 1.18], ["Cu", 0.87]], "Cu_at_the_top": {"height_A": 1.57, "neighbours_A": {"Cu": [2.22, 2.24, 2.36, 2.43, 2.43, 2.51, 2.53, 2.66, 2.74, 2.75, 2.88]}, "next_atom_beyond_those_A": 3.34, "Voronoi_volume_A3": 11.4, "Bader_charge_e": -0.04}, "top_over_the_lowest_form_eV": {"r²SCAN": 0.53}}, {"hop": 6, "between_forms": ["C", "D"], "atoms_that_move_A": [["Ge", 2.15], ["Cu", 2.03]], "Ge_at_the_top": {"height_A": 0.47, "neighbours_A": {"Cu": [2.23, 2.24, 2.41, 2.44, 2.45, 2.47, 2.51, 2.68, 2.79, 2.85]}, "next_atom_beyond_those_A": 3.32, "Voronoi_volume_A3": 11.8, "Bader_charge_e": 0.02}, "top_over_its_two_ends_eV": {"r²SCAN": [0.45, 0.42]}, "top_over_the_lowest_form_eV": {"r²SCAN": 0.55}}], "lowest_route_along_[1-10]": {"hops_in_a_repeat": 4, "repeat_A": {"[1-10]": 2.53, "[11-4]": 0.0}, "highest_hop": 2, "migration_barrier_eV": {"r²SCAN": 0.44, "PBEsol": 0.4, "RPBE": 0.34}}, "lowest_route_along_[11-4]": {"hops_in_a_repeat": 14, "repeat_A": {"[1-10]": 2.53, "[11-4]": 7.59}, "highest_hop": 6, "migration_barrier_eV": {"r²SCAN": 0.55, "PBEsol": 0.53, "RPBE": 0.44}}}], "result": {"in the perfect crystal": {"carried_in_r²SCAN_by": "Ge in place of Cu, with one Cu vacancy", "activation_energy_eV": {"r²SCAN": 1.75, "PBEsol": 1.88, "RPBE": 1.52}}, "along [1-10]": {"carried_in_r²SCAN_by": "Ge in place of Cu, with one Cu vacancy", "activation_energy_eV": {"r²SCAN": 1.0, "PBEsol": 1.02, "RPBE": 0.83}}, "along [11-4]": {"carried_in_r²SCAN_by": "Ge in place of Cu, with one Cu vacancy", "activation_energy_eV": {"r²SCAN": 1.09, "PBEsol": 1.06, "RPBE": 0.89}}, "segregation_energy_eV_negative_if_bound": {"r²SCAN": -0.24, "PBEsol": -0.23, "RPBE": -0.19}, "easiest_top_over_the_lowest_state_in_the_perfect_crystal_eV": {"r²SCAN": 0.76, "PBEsol": 0.79, "RPBE": 0.64}, "easiest_direction_less_the_perfect_crystal_eV": {"r²SCAN": -0.75, "PBEsol": -0.85, "RPBE": -0.68}, "agreement": "The methods agree on the sign. In r²SCAN, PBEsol and RPBE the activation energy is lower along the boundary. They span 0.17 eV, or 20% of the largest.", "with_the_segregation_energy_counted": {"about": "That difference plus the segregation energy is the change in the activation energy of the flux of Ge, while it's dilute and in equilibrium with the perfect crystal. A strongly bound one soon fills its sites, and then gains less.", "easiest_direction_less_the_perfect_crystal_eV": {"r²SCAN": -0.99, "PBEsol": -1.09, "RPBE": -0.87}, "agreement": "The methods agree on the sign. In r²SCAN, PBEsol and RPBE that flux has a lower activation energy along the boundary. They span 0.22 eV, or 20% of the largest."}, "log10_rates": {"about": "The common logarithm of (kT/h) exp(−E/kT), per second, with that activation energy as E. The prefactor is assumed, and entropies and correlation are left out, so it may be off by a few powers of ten.", "at_100_C": {"easiest direction": {"r²SCAN": -0.6, "PBEsol": -0.9, "RPBE": 1.7, "spread": 2.6}, "perfect crystal": {"r²SCAN": -10.7, "PBEsol": -12.5, "RPBE": -7.6, "spread": 4.9}}, "at_400_C": {"easiest direction": {"r²SCAN": 5.7, "PBEsol": 5.5, "RPBE": 6.9, "spread": 1.4}, "perfect crystal": {"r²SCAN": 0.0, "PBEsol": -0.9, "RPBE": 1.8, "spread": 2.7}}}}, "structures": {"of": "Ge in place of Cu, with one Cu vacancy, at the boundary, relaxed in r²SCAN", "cell_A": [[5.0567, 7.5851, 0.0], [-5.0567, 7.5851, 0.0], [0.0, 0.0, 24.3459]], "boundary_at_z_A": 12.17, "symbols": "Cu Cu Cu Cu Cu Cu Cu Cu Cu Cu Cu Cu Cu Cu Cu Cu Cu Cu Cu Cu Cu Cu Cu Cu Cu Cu Cu Cu Cu Cu Cu Cu Cu Cu Cu Cu Cu Cu Cu Cu Cu Cu Cu Cu Cu Cu Cu Cu Cu Cu Cu Cu Cu Cu Cu Cu Cu Cu Cu Cu Cu Cu Cu Cu Cu Cu Cu Cu Cu Cu Cu Cu Cu Cu Cu Cu Cu Cu Cu Cu Cu Cu Cu Cu Cu Cu Cu Cu Cu Cu Cu Cu Cu Cu Cu Cu Cu Cu Cu Cu Cu Cu Cu Cu Cu Cu Cu Cu Cu Cu Cu Cu Cu Cu Cu Cu Cu Cu Cu Cu Cu Cu Cu Cu Cu Cu Cu Cu Cu Cu Cu Cu Cu Cu Cu Cu Cu Cu Cu Cu Cu Cu Cu Cu Cu Cu Cu Cu Cu Cu Cu Cu Cu Cu Cu Cu Cu Cu Ge", "lowest_form_A": [[-2.53, 8.45, 0.55], [-1.26, 10.5, 1.05], [-2.53, 12.67, 1.56], [-1.26, 8.88, 22.79], [-2.53, 14.29, 23.3], [-1.26, 12.24, 23.8], [0.0, 0.87, 0.55], [1.26, 2.92, 1.05], [0.0, 5.09, 1.56], [1.26, 1.3, 22.79], [0.0, 6.71, 23.3], [1.26, 4.66, 23.8], [0.0, 8.45, 0.55], [1.26, 10.5, 1.05], [0.0, 12.67, 1.56], [1.26, 8.88, 22.79], [0.0, 14.29, 23.3], [1.26, 12.24, 23.8], [2.53, 8.45, 0.55], [3.79, 10.5, 1.05], [2.53, 12.67, 1.56], [3.79, 8.88, 22.79], [2.53, 14.29, 23.3], [3.79, 12.24, 23.8], [-1.26, 14.73, 2.22], [-2.52, 9.27, 2.87], [-1.26, 11.41, 3.39], [-2.52, 13.5, 4.0], [-1.25, 8.01, 4.63], [-2.52, 10.14, 5.21], [-1.25, 12.25, 5.8], [-2.52, 14.34, 6.41], [-1.25, 8.87, 6.99], [-2.52, 11.0, 7.6], [-1.25, 13.09, 8.2], [-2.51, 15.19, 8.8], [-1.25, 9.72, 9.33], [-2.53, 11.85, 10.04], [-1.24, 13.94, 10.6], [-2.52, 8.5, 11.2], [-2.58, 14.2, 12.7], [-1.32, 12.22, 13.24], [-2.56, 10.02, 13.66], [-1.25, 7.98, 14.36], [-2.56, 13.46, 15.01], [-1.28, 11.33, 15.56], [-2.54, 9.24, 16.11], [-1.27, 14.74, 16.78], [-2.54, 12.6, 17.33], [-1.27, 10.5, 17.94], [-2.54, 8.42, 18.55], [-1.27, 13.9, 19.14], [-2.54, 11.77, 19.7], [-1.27, 9.68, 20.35], [-2.53, 7.6, 20.95], [-1.27, 13.04, 21.48], [-2.53, 10.93, 22.12], [1.27, 7.14, 2.22], [0.01, 1.68, 2.87], [1.27, 3.82, 3.39], [0.01, 5.91, 4.0], [1.27, 0.43, 4.64], [0.01, 2.55, 5.21], [1.27, 4.66, 5.8], [0.02, 6.75, 6.41], [1.28, 1.29, 7.02], [0.02, 3.4, 7.6], [1.29, 5.49, 8.2], [0.02, 7.6, 8.79], [1.27, 2.17, 9.41], [0.04, 4.26, 10.01], [1.28, 6.34, 10.58], [0.07, 0.97, 11.24], [0.02, 6.59, 12.71], [1.18, 4.34, 12.39], [0.01, 2.44, 13.66], [1.26, 0.4, 14.36], [0.01, 5.87, 15.02], [1.25, 3.75, 15.43], [-0.01, 1.65, 16.12], [1.26, 7.15, 16.78], [0.0, 5.02, 17.34], [1.26, 2.92, 17.9], [-0.01, 0.84, 18.55], [1.26, 6.31, 19.14], [-0.0, 4.18, 19.71], [1.26, 2.1, 20.34], [-0.0, 0.01, 20.95], [1.26, 5.46, 21.48], [0.0, 3.35, 22.12], [1.27, 14.73, 2.23], [0.0, 9.27, 2.86], [1.27, 11.41, 3.39], [0.01, 13.5, 4.0], [1.27, 8.01, 4.63], [0.01, 10.14, 5.2], [1.28, 12.25, 5.79], [0.01, 14.35, 6.42], [1.28, 8.87, 6.99], [0.02, 10.99, 7.57], [1.28, 13.1, 8.2], [0.02, 15.21, 8.84], [1.3, 9.71, 9.33], [0.03, 11.86, 9.97], [1.29, 13.93, 10.62], [0.05, 8.45, 11.19], [1.32, 10.52, 11.63], [-0.02, 14.27, 12.7], [1.26, 12.24, 13.25], [0.02, 10.06, 13.74], [1.26, 7.99, 14.36], [-0.02, 13.46, 15.03], [1.26, 11.33, 15.56], [-0.01, 9.24, 16.15], [1.25, 14.74, 16.78], [-0.01, 12.61, 17.36], [1.26, 10.5, 17.94], [-0.0, 8.42, 18.56], [1.26, 13.9, 19.15], [-0.0, 11.77, 19.72], [1.26, 9.68, 20.35], [-0.0, 7.59, 20.96], [1.26, 13.05, 21.48], [-0.0, 10.93, 22.12], [3.8, 14.73, 2.22], [2.53, 9.27, 2.86], [3.8, 11.4, 3.39], [2.54, 13.5, 4.0], [3.8, 8.01, 4.63], [2.54, 10.14, 5.2], [3.8, 12.24, 5.79], [2.54, 14.34, 6.42], [3.8, 8.87, 7.0], [2.54, 10.99, 7.57], [3.81, 13.09, 8.19], [2.55, 15.2, 8.82], [3.82, 9.73, 9.35], [2.55, 11.85, 9.96], [3.81, 13.91, 10.6], [2.6, 8.48, 11.21], [3.85, 10.56, 11.63], [2.54, 14.25, 12.71], [3.81, 12.21, 13.27], [2.54, 10.05, 13.72], [3.77, 7.98, 14.35], [2.53, 13.47, 15.04], [3.8, 11.32, 15.56], [2.52, 9.24, 16.15], [3.79, 14.74, 16.78], [2.52, 12.61, 17.36], [3.79, 10.5, 17.93], [2.52, 8.42, 18.56], [3.79, 13.9, 19.14], [2.52, 11.77, 19.72], [3.79, 9.68, 20.35], [2.52, 7.59, 20.96], [3.79, 13.04, 21.48], [2.53, 10.93, 22.13], [-1.26, 10.5, 11.64]], "top_of_the_easiest_route_A": [[-2.53, 8.45, 0.55], [-1.26, 10.5, 1.05], [-2.53, 12.67, 1.56], [-1.26, 8.88, 22.79], [-2.53, 14.29, 23.3], [-1.26, 12.24, 23.8], [0.0, 0.87, 0.55], [1.26, 2.92, 1.05], [0.0, 5.09, 1.56], [1.26, 1.3, 22.79], [0.0, 6.71, 23.3], [1.26, 4.66, 23.8], [0.0, 8.45, 0.55], [1.26, 10.5, 1.05], [0.0, 12.67, 1.56], [1.26, 8.88, 22.79], [0.0, 14.29, 23.3], [1.26, 12.24, 23.8], [2.53, 8.45, 0.55], [3.79, 10.5, 1.05], [2.53, 12.67, 1.56], [3.79, 8.88, 22.79], [2.53, 14.29, 23.3], [3.79, 12.24, 23.8], [-1.26, 14.74, 2.22], [-2.53, 9.28, 2.86], [-1.26, 11.41, 3.39], [-2.53, 13.51, 3.99], [-1.27, 8.03, 4.64], [-2.52, 10.16, 5.2], [-1.25, 12.27, 5.78], [-2.52, 14.37, 6.39], [-1.26, 8.9, 7.02], [-2.52, 11.03, 7.56], [-1.22, 13.16, 8.14], [-2.52, 15.22, 8.79], [-1.27, 9.78, 9.43], [-2.52, 12.06, 9.82], [-1.23, 14.01, 10.58], [-2.51, 8.34, 11.16], [-2.52, 14.2, 12.68], [-1.22, 12.09, 13.06], [-2.52, 9.96, 13.81], [-1.25, 7.93, 14.4], [-2.52, 13.38, 14.96], [-1.25, 11.29, 15.52], [-2.52, 9.2, 16.18], [-1.27, 14.69, 16.76], [-2.52, 12.57, 17.33], [-1.26, 10.48, 17.93], [-2.52, 8.39, 18.57], [-1.26, 13.87, 19.13], [-2.52, 11.76, 19.71], [-1.26, 9.67, 20.35], [-2.53, 7.58, 20.96], [-1.26, 13.04, 21.48], [-2.53, 10.93, 22.12], [1.26, 7.15, 2.22], [0.0, 1.69, 2.87], [1.26, 3.83, 3.39], [-0.0, 5.93, 4.0], [1.27, 0.45, 4.64], [0.01, 2.57, 5.22], [1.26, 4.68, 5.78], [-0.01, 6.79, 6.4], [1.28, 1.32, 7.02], [0.02, 3.42, 7.61], [1.23, 5.58, 8.14], [-0.02, 7.65, 8.82], [1.29, 2.2, 9.43], [0.06, 4.28, 10.03], [1.26, 6.43, 10.58], [0.06, 0.97, 11.25], [0.01, 6.64, 12.7], [1.23, 4.5, 13.04], [0.0, 2.39, 13.68], [1.26, 0.35, 14.4], [0.04, 5.82, 15.01], [1.26, 3.7, 15.52], [0.0, 1.62, 16.14], [1.27, 7.11, 16.76], [0.01, 4.99, 17.35], [1.26, 2.89, 17.93], [-0.0, 0.81, 18.56], [1.27, 6.29, 19.13], [0.0, 4.17, 19.72], [1.26, 2.08, 20.35], [0.0, -0.0, 20.95], [1.27, 5.45, 21.48], [0.0, 3.34, 22.12], [1.27, 14.74, 2.23], [0.0, 9.28, 2.87], [1.27, 11.41, 3.4], [0.01, 13.51, 4.0], [1.26, 8.02, 4.62], [0.0, 10.15, 5.22], [1.27, 12.26, 5.8], [0.03, 14.38, 6.4], [1.26, 8.88, 7.0], [-0.0, 11.01, 7.61], [1.27, 13.1, 8.2], [0.04, 15.24, 8.82], [1.26, 9.73, 9.35], [-0.03, 11.86, 10.04], [1.27, 13.87, 10.62], [-0.03, 8.56, 11.25], [1.28, 10.56, 11.63], [-0.0, 14.23, 12.7], [1.27, 12.2, 13.27], [0.02, 9.98, 13.67], [1.28, 7.95, 14.36], [-0.02, 13.41, 15.01], [1.27, 11.28, 15.56], [0.01, 9.2, 16.14], [1.26, 14.69, 16.79], [0.0, 12.58, 17.35], [1.27, 10.47, 17.94], [0.01, 8.39, 18.56], [1.27, 13.88, 19.15], [0.0, 11.75, 19.72], [1.27, 9.66, 20.35], [0.0, 7.58, 20.95], [1.26, 13.04, 21.48], [0.0, 10.92, 22.12], [3.79, 14.74, 2.23], [2.53, 9.27, 2.86], [3.79, 11.41, 3.4], [2.53, 13.51, 4.01], [3.8, 8.02, 4.62], [2.53, 10.15, 5.2], [3.8, 12.26, 5.8], [2.53, 14.36, 6.42], [3.8, 8.88, 7.0], [2.53, 10.99, 7.57], [3.8, 13.1, 8.2], [2.54, 15.2, 8.8], [3.82, 9.73, 9.36], [2.54, 11.84, 9.95], [3.81, 13.88, 10.61], [2.54, 8.51, 11.22], [3.82, 10.56, 11.63], [2.54, 14.2, 12.74], [3.8, 12.2, 13.28], [2.54, 10.02, 13.7], [3.79, 7.95, 14.36], [2.53, 13.43, 15.07], [3.8, 11.28, 15.56], [2.53, 9.2, 16.15], [3.81, 14.7, 16.79], [2.53, 12.58, 17.37], [3.8, 10.47, 17.94], [2.53, 8.39, 18.56], [3.8, 13.88, 19.15], [2.53, 11.75, 19.73], [3.79, 9.66, 20.35], [2.53, 7.58, 20.95], [3.8, 13.04, 21.48], [2.53, 10.92, 22.13], [-2.5, 10.6, 11.57]]}, "notes_on_the_results": {"doubts": ["For Ge as an interstitial, or on a site beside an interstitial Cu atom, at the boundary: at its highest point along [1-10] the two sides have sheared by 0.4 Å, which one defect couldn't do to a wide boundary, so that barrier may depend on the cell's width."]}, "run_times": ["search for forms and paths on the learned potential PET-MAD, 19 runs (107 to 161 atoms): 2 to 4,764 s each on 8 vCPUs (AMD EPYC, Intel Xeon).", "search for forms and paths on the learned potential PET-MAD, 2 runs (159 to 161 atoms): 801 to 7,536 s each on 16 vCPUs (AMD EPYC, Intel Xeon).", "r²SCAN relaxations of forms, paths and saddles in the DFT code, 49 runs (159 to 161 atoms): 79 to 2,167 s each on 16 vCPUs (AMD EPYC, AMD EPYC 9755, Intel Xeon).", "r²SCAN single point, with a search for lower electronic states, in the DFT code, 15 runs (108 to 161 atoms): 371 to 2,855 s each on 16 vCPUs (AMD EPYC, Intel Xeon).", "PBEsol stresses of the perfect crystal, for its lattice, in the DFT code (1 atoms): 4 s on 16 vCPUs (AMD EPYC).", "PBEsol single point, with a search for lower electronic states, in the DFT code, 6 runs (159 to 160 atoms): 22 to 28 s each on one H200.", "RPBE stresses of the perfect crystal, for its lattice, in the DFT code (1 atoms): 5 s on 16 vCPUs (AMD EPYC).", "RPBE single point, with a search for lower electronic states, in the DFT code, 6 runs (159 to 160 atoms): 23 to 29 s each on one H200.", "r²SCAN single point, with a search for lower electronic states, in the DFT code, 11 runs (107 to 159 atoms): 30 to 58 s each on one H200.", "PBEsol single point, with a search for lower electronic states, in the DFT code, 7 runs (160 to 161 atoms): 442 to 773 s each on 16 vCPUs (AMD EPYC, Intel Xeon).", "RPBE single point, with a search for lower electronic states, in the DFT code, 7 runs (160 to 161 atoms): 468 to 869 s each on 16 vCPUs (AMD EPYC, Intel Xeon).", "r²SCAN relaxations of forms, paths and saddles in the DFT code, 4 runs (107 to 108 atoms): 124 to 272 s each on 8 vCPUs (AMD EPYC).", "PBEsol single point, with a search for lower electronic states, in the DFT code, 4 runs (107 to 108 atoms): 311 to 352 s each on 8 vCPUs (AMD EPYC).", "RPBE single point, with a search for lower electronic states, in the DFT code, 4 runs (107 to 108 atoms): 339 to 381 s each on 8 vCPUs (AMD EPYC).", "r²SCAN single point, with a search for lower electronic states, in the DFT code (107 atoms): 33 s on one H100."]}